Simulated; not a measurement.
{"series": "Local modes of C_Si–Mg_Si(-1) across hosts", "what_changes": "the host", "about": "These values are gathered from the members' own records, and the series may have further members that aren't given here. A pair of members is compared in the methods that have both. The methods disagree on it if two put it in opposite orders, each by more than any stated margin, and it's otherwise too close to tell if one is within that margin. Signs are counted likewise. A percentage is null where the mean size is within the margin. Agreement between methods doesn't show that they're right.", "quantities": [{"quantity": "the harmonic wavenumber of the highest local vibrational mode of the defect's light atoms and their neighbours, in cm⁻¹", "methods_and_checks": ["Plane-wave PAW DFT in VASP, by finite displacements, in cells of 64 to 224 sites. Each method relaxes the defect itself, on one fixed lattice. A mode counts as local only outside the host's phonon bands, so a defect with none may still vibrate faster than one whose mode lies in a gap between them. Another method's value is for the mode that is highest in r²SCAN, though it may not be that method's own highest. It's r²SCAN's value times their ratio, which may be from a smaller cell or fewer k-points. A small v is a vacancy. For modes of heavier atoms, r²SCAN passed a check against 45 measured lines in semiconductors, with none in an oxide. It found no mode for one. Its harmonic values of the rest were 2.0% off on average and 9% at worst, and its changes between defects in one host were 8% off, with the right sign in 269 of the 270 that were over 3%. HSE06 was about 2% off, and PBEsol and RPBE 3 to 4% too low."], "members": [{"member": "α-quartz SiO₂", "note": "In r²SCAN it lies 41% above the host's phonon bands. The light atom with the largest share is C (65%), which is nearest to O at 1.22 Å and O at 1.32 Å.", "r²SCAN": 1732.0, "HSE06": 1785.0}, {"member": "β-Si₃N₄", "note": "In r²SCAN it lies 28% above the host's phonon bands. The light atom with the largest share is C (59%), which is nearest to N at 1.32 Å and N at 1.40 Å.", "r²SCAN": 1440.0, "HSE06": 1471.0, "PBEsol": 1445.0, "RPBE": 1439.0}], "agreement": {"margin": 10.0, "all methods": {"on_each_member's_sign": {"agree": 2, "disagree": 0}, "on_each_pair's_order": {"agree": 1, "disagree": 0}}, "HSE06 against r²SCAN": {"on_each_member's_sign": {"agree": 2, "disagree": 0}, "on_each_pair's_order": {"agree": 1, "disagree": 0}, "mean_difference": 42.0, "mean_absolute_difference_as_percent_of_the_mean_size": 2.6, "mean_absolute_difference_in_changes_between_members_as_percent_of_their_mean_size": 7.5}}}]}